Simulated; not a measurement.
{"film": "amorphous In–Ga–Zn oxide (In:Ga:Zn = 4:2:3)", "defect": "an oxygen vacancy", "series": "Oxygen vacancies in amorphous In–Ga–Zn oxide (In:Ga:Zn = 4:2:3), from site to site", "method": "Plane-wave PAW DFT in our DFT code, at the one k-point (¼, ¼, ¼) and at the film's own fixed lattice. r²SCAN found the structures, with the middle of a smooth cutoff at 330 eV in the searches and then at 540 eV. HSE06, DD-PBE0 and HISS are single points at those structures, at 510 eV. DD-PBE0 has 1/ε∞ = 0.267 of exact exchange, by the film's calculated ε∞, and HISS is a double range-separated hybrid. An even number of electrons was relaxed without spin, and then tested for a lower magnetic state in r²SCAN, but in the hybrids only at saddles with a narrow gap. \"HSE06, relaxed\" is no single point, but has each structure converged again in HSE06. At each charge DFT relaxed starting structures about the site, and for a full shell that stayed there a learned potential proposed more. The lowest form at the site was taken, which needn't be the lowest in the cell. Where hops were searched, it then settled, step by step, into any lower minimum that it reaches with its electrons kept, either over less than 0.2 eV or, if that minimum is no hop away, by a way no higher than its lowest hop. Values are for the settled form unless they say otherwise. A vacancy lies at that O site of the perfect film which is left over when all O are matched to those by the least movement, so it can move while trapped electrons stay on some of the same metals. An ionised one often settles at another site, and its main level then includes that move. Annealing, which wasn't done, would let an ionised one find lower sites and the glass close up further about it, and so raise its levels. A hop moves an O or H by over 1.5 Å to another site, or changes what an H is bonded to. It keeps any trapped electrons at every minimum and saddle on its way, and in r²SCAN has a barrier back of at least 0.15 eV. Its barrier is r²SCAN's highest saddle over the start, with no zero-point energy or correction for images. Where it has several, those within 0.1 eV of that one were tested too, and some lower ones, as where its prefactor is large. Its rate adds the waiting time over any of them that lengthens the wait by a quarter or more in some method. An untested one may still be the slowest. A rate is along that one way, and counts no time in any minimum but the start. A hop's end may fall further. A single hop may be undone, so these aren't the activation energies of diffusion. Climbing-image nudged elastic bands (NEBs) ran towards the likeliest neighbouring minima. A saddle was sought at each hump, and any that converged was relaxed down both sides, until saddles, or NEBs with no hump, joined the two ends, or a few rounds had run. The lowest hops found are given, with each sort of end in turn. Rates are from harmonic transition-state theory with quantum modes and no thermal expansion, times Skodje and Truhlar's tunnelling factor for a parabolic barrier. A prefactor is one saddle's rate divided by exp(−barrier/kT), so it includes the zero-point energy, which the barrier leaves out. Every method's rate has r²SCAN's prefactor, in which any other mode within 15 cm⁻¹ of zero counts as 15. The modes are the whole cell's, at the lower cutoff. Structures and charges are r²SCAN's. In, Ga and Zn count as bonded to O within 2.65, 2.35 and 2.5 Å, and to H within 2.45, 2.2 and 2.25. A bond to O is broken or made if it passes that by 0.15 Å on both sides. Coordinates are in Å from the O, the vacant site, the H or the middle of two H.", "film's_making": "The film is modelled by 6 cubic, periodic and stoichiometric cells of 168 atoms, with no surface and no hydrogen of their own. A learned potential cooled each from a melt, at 10 K/ps from 1,900 to 700 K, at no pressure. 2 more of this film's cells were dropped for beginning to crystallise. r²SCAN relaxed the cells to zero pressure, though a cube keeps a shear stress of about 1 GPa, and aged them: it put a vacancy (neutral, and +2) or a proton at each O, or a hydride beside each metal atom, relaxed, undid that and relaxed again, and kept any form that was over 0.04 eV lower with no O–O or metal–metal bond. A wider search can still find lower ones. A sputtered or ALD film isn't made so, and its structure may differ.", "known_errors": "At 34 sites r²SCAN's search was repeated with twice the effort and another seed. Of their 50 lowest barriers, 37 stayed within 0.05 eV. The rest moved by a median of 24%, and three several-fold, mostly as the defect began in another form. At the full cutoff and with opposite finite differences, 12 hops' r²SCAN prefactors moved by 0.08 of a decade (root mean square; 20%), but the harmonic approximation itself wasn't tested. Converged again in cells eight times as large, in r²SCAN at the lower cutoff, 61 barriers moved by 0.10 eV (root mean square; 12% of their mean), and most where the defect rearranges the film widely. Nine more had saddles whose filled level lay over r²SCAN's conduction edge or within 0.3 eV of it, and at least four of those ionised. Even with their electrons kept at the defect, the nine fell by 25% on average (17% in HSE06 at those structures), and two by over 75%. At the same structures, 31 r²SCAN barriers differed in VASP by 0.05 eV (root mean square; 6%). Against the RPA at the same structures, 36 barriers of defects with H were on average 12% lower in r²SCAN, and 7 to 8% in HSE06 and DD-PBE0, while HISS's scattered by 12%. For 24 of bare vacancies, the root mean square difference was 5% in HSE06 and DD-PBE0, 10% in r²SCAN and 14% in HISS. ", "lab_check": "We found no measured barrier or rate that is known to be this defect's, so these values are unchecked. Models of films' anneals and transistors' drift that were built on like calculations have missed their tests against measurements.", "cell": {"atoms": "In32 Ga16 Zn24 O96", "side_Å": 12.96, "film's_density_g/cm³": 6.04}, "site": "cell 4, site 166 (In2GaZn), an O that was chosen at random, apart from its cell's others", "charges": [{"charge": "+2", "start": {"vacant_O_site_in_the_perfect_film": {"its_metals_(and_how_many_O_each_has)": "Ga at 1.92 Å (4 O), Zn at 1.96 Å (5 O), In at 2.15 Å (5 O), In at 2.30 Å (6 O)", "Bader_charge_e": -1.31, "electron's_potential_energy_over_the_mean_at_O_eV": -0.04}}, "search": "12 relaxations at neighbouring places, 39 NEBs and 40 saddles", "hops": [{"hop": "the vacancy moves", "saddles_on_the_way": 3, "at_the_highest": "a rearrangement on the way", "film's_change": {"furthest_move": "O by 1.96 Å", "move_over_0.5_Å": "8 O, 3 Zn, 1 Ga and 1 In", "bonds_broken": "2 In–O, 3 Ga–O and 5 Zn–O", "bonds_made": "6 In–O, 2 Ga–O and 3 Zn–O"}, "saddle": {"its_unstable_mode_moves_most": "O", "moving_O's_metals": "Ga at 1.83 Å (5 O), In at 2.11 Å (6 O)", "atoms_within_3.5_Å_of_the_moving_O_xyz": "O 0.00 0.00 0.00; Ga 1.26 0.88 -1.00; In 0.66 -0.56 1.92; In -2.43 -1.12 0.31; In -1.47 2.30 0.23; O -1.14 -1.79 1.74; O 0.40 2.69 -0.53; O 2.25 -0.85 -1.62; Ga -1.28 0.24 -2.72; O 0.52 1.06 -2.78; O -2.47 -0.65 -1.67; In 1.46 -2.61 -0.64; O -2.81 0.91 1.00; O 1.95 -2.17 1.27; O 2.77 0.45 1.93; O 0.22 1.03 3.25; O -1.80 2.08 -2.13", "imaginary_wavenumber_cm⁻¹": 92}, "end": {"metals_about_the_emptied_site": "InZn3"}, "end_over_the_start_eV": {"r²SCAN": 0.33, "HSE06": 0.39, "DD-PBE0": 0.35, "HISS": 0.15}, "barrier_eV": {"r²SCAN": 1.23, "HSE06": 1.27, "DD-PBE0": 1.26, "HISS": 1.2}, "barrier's_range_across_methods": {"eV": 0.07, "percent_of_their_mean": 6}, "zero-point_change_eV": 0.02, "other_saddles_that_slow_it": [{"over_r²SCAN's_highest_eV": {"r²SCAN": -0.03, "HSE06": 0.02, "DD-PBE0": 0.01, "HISS": -0.04}, "imaginary_wavenumber_cm⁻¹": 145, "zero-point_change_eV": 0.04, "prefactor_THz": {"100 °C": 1.3, "250 °C": 1.7, "400 °C": 1.9}}], "rates": {"100 °C": {"prefactor_THz": 2.5, "log10_of_the_rate_per_second": {"r²SCAN": -4.5, "HSE06": -5.4, "DD-PBE0": -5.2, "HISS": -4.0}, "range_in_decades": 1.4}, "250 °C": {"prefactor_THz": 3.0, "log10_of_the_rate_per_second": {"r²SCAN": 0.3, "HSE06": -0.3, "DD-PBE0": -0.2, "HISS": 0.7}, "range_in_decades": 1.0}, "400 °C": {"prefactor_THz": 3.3, "log10_of_the_rate_per_second": {"r²SCAN": 3.0, "HSE06": 2.5, "DD-PBE0": 2.6, "HISS": 3.3}, "range_in_decades": 0.8}}, "notes": ["Its rates count the other saddle given too, while the barrier and the prefactor beside them are those of r²SCAN's highest alone. A height over it is from single points at both saddles, as the search left them, with spin tested only at a narrow gap."]}, {"hop": "the vacancy moves", "saddles_on_the_way": 4, "film's_change": {"furthest_move": "O by 2.31 Å", "move_over_0.5_Å": "13 O, 6 Zn, 3 Ga and 1 In", "bonds_broken": "2 In–O, 7 Ga–O and 7 Zn–O", "bonds_made": "6 In–O, 3 Ga–O and 7 Zn–O"}, "saddle": {"its_unstable_mode_moves_most": "O", "moving_O's_metals": "Ga at 1.79 Å (4 O), In at 1.99 Å (4 O)", "atoms_within_3.5_Å_of_the_moving_O_xyz": "O 0.00 0.00 0.00; Ga 0.80 -1.56 -0.35; In -0.73 0.68 1.72; O -0.08 2.57 0.75; O 1.36 1.96 -1.63; O -0.29 -2.91 0.32; O 1.58 -1.62 -1.95; Zn -2.85 0.16 -0.91; In 2.09 2.28 0.41; O -1.89 -0.90 2.48; In -0.60 2.86 -1.42; O -2.46 1.99 -0.82; O 2.16 -2.35 0.84; In 1.76 0.21 -2.89; Zn 2.87 -0.77 1.84", "imaginary_wavenumber_cm⁻¹": 102}, "end": {"metals_about_the_emptied_site": "InGa2Zn"}, "end_over_the_start_eV": {"r²SCAN": -0.1, "HSE06": -0.13, "DD-PBE0": -0.15, "HISS": -0.34}, "barrier_eV": {"r²SCAN": 1.48, "HSE06": 1.51, "DD-PBE0": 1.5, "HISS": 1.45}, "barrier's_range_across_methods": {"eV": 0.06, "percent_of_their_mean": 4}, "zero-point_change_eV": 0.01, "other_saddles_that_slow_it": [{"over_r²SCAN's_highest_eV": {"r²SCAN": -0.19, "HSE06": -0.16, "DD-PBE0": -0.16, "HISS": -0.12}, "imaginary_wavenumber_cm⁻¹": 106, "zero-point_change_eV": -0.01, "prefactor_THz": {"100 °C": 22.0, "250 °C": 23.0, "400 °C": 24.0}}], "rates": {"100 °C": {"prefactor_THz": 55.0, "log10_of_the_rate_per_second": {"r²SCAN": -6.2, "HSE06": -6.6, "DD-PBE0": -6.6, "HISS": -5.9}, "range_in_decades": 0.7}, "250 °C": {"prefactor_THz": 66.0, "log10_of_the_rate_per_second": {"r²SCAN": -0.4, "HSE06": -0.7, "DD-PBE0": -0.7, "HISS": -0.2}, "range_in_decades": 0.5}, "400 °C": {"prefactor_THz": 71.0, "log10_of_the_rate_per_second": {"r²SCAN": 2.8, "HSE06": 2.5, "DD-PBE0": 2.5, "HISS": 2.9}, "range_in_decades": 0.4}}, "notes": ["Its rates count the other saddle given too, while the barrier and the prefactor beside them are those of r²SCAN's highest alone. A height over it is from single points at both saddles, as the search left them, with spin tested only at a narrow gap."]}, {"hop": "the vacancy moves", "saddles_on_the_way": 4, "film's_change": {"furthest_move": "O by 2.87 Å", "move_over_0.5_Å": "14 O, 2 In, 3 Ga and 5 Zn", "bonds_broken": "3 In–O, 4 Ga–O and 5 Zn–O", "bonds_made": "6 In–O, 2 Ga–O and 6 Zn–O"}, "saddle": {"its_unstable_mode_moves_most": "O", "moving_O's_metals": "In at 1.98 Å (5 O), In at 2.02 Å (5 O)", "atoms_within_3.5_Å_of_the_moving_O_xyz": "O 0.00 0.00 0.00; In -0.80 -1.00 1.51; In 1.65 1.15 -0.16; O -1.90 -1.73 -0.35; O 0.82 0.97 -2.30; Ga -0.58 -2.48 -1.38; In -1.08 1.87 -2.05; O 1.91 1.47 2.02; O 3.14 -0.27 0.30; O 0.01 3.18 0.41; O 1.04 -2.28 -2.03; Zn 2.52 -1.96 0.85; O -0.98 0.20 3.15; O -2.92 0.98 -1.52", "imaginary_wavenumber_cm⁻¹": 113}, "end": {"metals_about_the_emptied_site": "In3Ga"}, "end_over_the_start_eV": {"r²SCAN": 0.43, "HSE06": 0.49, "DD-PBE0": 0.48, "HISS": 0.48}, "barrier_eV": {"r²SCAN": 1.58, "HSE06": 1.62, "DD-PBE0": 1.61, "HISS": 1.57}, "barrier's_range_across_methods": {"eV": 0.05, "percent_of_their_mean": 3}, "zero-point_change_eV": 0.01, "rates": {"100 °C": {"prefactor_THz": 20.0, "log10_of_the_rate_per_second": {"r²SCAN": -8.1, "HSE06": -8.5, "DD-PBE0": -8.4, "HISS": -7.9}, "range_in_decades": 0.6}, "250 °C": {"prefactor_THz": 23.0, "log10_of_the_rate_per_second": {"r²SCAN": -1.9, "HSE06": -2.2, "DD-PBE0": -2.1, "HISS": -1.8}, "range_in_decades": 0.4}, "400 °C": {"prefactor_THz": 24.0, "log10_of_the_rate_per_second": {"r²SCAN": 1.5, "HSE06": 1.3, "DD-PBE0": 1.4, "HISS": 1.6}, "range_in_decades": 0.3}}}], "notes": ["At the start, relaxing in HSE06 led to another structure, with a move of 1.1 Å, so that has no value."]}, {"charge": "0", "start": {"vacant_O_site_in_the_perfect_film": {"its_metals_(and_how_many_O_each_has)": "Ga at 1.92 Å (4 O), Zn at 1.96 Å (5 O), In at 2.15 Å (5 O), In at 2.30 Å (6 O)", "Bader_charge_e": -1.31, "electron's_potential_energy_over_the_mean_at_O_eV": -0.04}, "trapped_electrons": {"of_the_highest_filled_level": "In with 4 O has 20% (and gains 0.61 e), Zn with 4 O has 7% (and gains 0.17 e)", "closest_of_those_metals": "In–Zn at 3.16 Å, against 3.78 in the perfect film"}}, "search": "13 relaxations at neighbouring places, 14 NEBs and 16 saddles", "ionising": "It can give electrons to the conduction band. In r²SCAN the lowest such way found has its top 0.00 eV over the start. That is only an upper bound, and has no rate, since the band lies well over its true edge at this k-point.", "hops": "None with a converged saddle and its electrons trapped all the way was found within about 3.5 eV, which doesn't show that there is none."}], "note_on_the_runs": "A run of rough relaxations has up to four, with the time of all and the steps of the longest.", "run_times": ["rough r²SCAN relaxations of a search, in our DFT code, 7 runs (167 atoms): 53 to 706 s each on 8 vCPUs (AMD EPYC).", "rough r²SCAN bands, with their saddles and descents, in our DFT code, 53 runs (167 atoms): 122 to 2,098 s each on 8 vCPUs (AMD EPYC, Intel Xeon).", "r²SCAN saddle search and single point, in our DFT code, 3 runs (167 atoms): 251 to 314 s each on 8 vCPUs (AMD EPYC).", "single points in HSE06, DD-PBE0, HISS, with the search for lower states, in our DFT code, 6 runs (167 atoms): 39 to 58 s each on one H200.", "HSE06 saddle search and single point, in our DFT code, 3 runs (167 atoms): 33 to 40 s each on one H200.", "r²SCAN relaxation and single point, in our DFT code, 4 runs (167 atoms): 258 to 410 s each on 8 vCPUs (AMD EPYC).", "HSE06 relaxation and single point, in our DFT code, 3 runs (167 atoms): 22 to 30 s each on one H200.", "the whole cell's rough r²SCAN force constants, by finite differences, in our DFT code, 4 runs (167 atoms): 177 to 228 s each on one H200.", "the whole cell's rough r²SCAN force constants, by finite differences, in our DFT code, 2 runs (167 atoms): 167 to 170 s each on one H100.", "single points in r²SCAN, HSE06, DD-PBE0, HISS, with the search for lower states, in our DFT code, 4 runs (167 atoms): 40 to 41 s each on one H100."]}